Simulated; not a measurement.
{"property": "local vibrational modes of a defect", "host": "hexagonal La₂O₃", "formula": "La2O3", "defect": "Al on a site of La paired with Ge on a site of La", "symbol": "Al_La–Ge_La", "charge": "-3", "space_group_of_the_host": "P-3m1", "series": ["Local modes of Al on a site of La paired with another defect, in hexagonal La₂O₃", "Local modes of Al_La–Ge_La in hexagonal La₂O₃, by charge", "Local modes of Al_La–Ge_La(-3) across hosts"], "method": "Every value is calculated by DFT, and not measured, in the plane-wave PAW program VASP 6.6.1, and is in the meta-GGA r²SCAN unless it's under another method's name. The cell has 70 sites, on the lattice of r²SCAN in our DFT code, with one mean-value k-point, a cutoff of 500 eV and the PAW files Al, Ge_d, La_GW and O_GW_new. Its charge has a uniform background, and its forces no correction for that. Each run began with a rough one in PBEsol, from neutral atoms, whose mismatch in charge can set off a BRMIX warning there. The form and spin that it starts from were the lowest at this charge in HSE06, in a search of many sites, shapes and spins in our DFT code, on an earlier build, in which this charge is stable for some Fermi levels. That leaves out states whose carrier spreads into the host's bands. Such a search misses a lower form in about 4% of cases. r²SCAN relaxed that start, and moved the light atom (Al#1) by ±0.02 Å along three axes. The other force constants began as the perfect supercell's in r²SCAN, with guessed springs for new bonds. Those that a local mode needs were then calculated, by further moves along it, until at least 95% of it lay along calculated moves. That analysis is by our own code. To compare methods, the screened hybrid HSE06 and the GGAs PBEsol and RPBE were each set to relax the defect in that cell, and to move it there along the highest of those modes, up to three (only the highest of a degenerate set), allowing for a small change in their shape. All keep that one lattice. Each method's own would change its values. There is no dispersion term, spin–orbit coupling, temperature or zero-point expansion of the lattice.", "lab_check": "For modes of heavier atoms, r²SCAN passed a check against 45 measured lines in semiconductors, with none in an oxide. It found no mode for one. Its harmonic values of the rest were 2.0% off on average and 9% at worst, and its changes between defects in one host were 8% off, with the right sign in 269 of the 270 that were over 3%. HSE06 was about 2% off, and PBEsol and RPBE 3 to 4% too low. Over both H and heavier atoms, 45 isotope shifts were 4.6% off. Most of the measured lines were read in abstracts, reviews and tables, and no mode in a gap of the host's bands was among them.", "known_error": "In 95 defects in oxides, nitrides and other crystals with wide gaps, a cell of about twice this size changed local modes by 0.5% on average and 2.6% at most, but for one that relaxed otherwise. A 2×2×2 k-mesh changed those of about 120 defects by 0.2% on average and 3% at most. Harder PAW files at 950 eV changed 115 defects' modes by 0.5% on average and 7% at most. Moving every atom changed three defects' by at most 0.2%. A mode near a band's edge can count as local in one cell and not in another, and one can be missed if it's weakly localised, above all in a gap, or if it lies mostly on a displaced neighbour. Under 1,000 cm⁻¹ HSE06's values, which come from its forces, are now and then rough. ", "definitions": "A local mode here lies outside the perfect crystal's phonon bands (over 1% above their top, or in a gap and 2.5% clear of them), and has at least 30% of its kinetic energy on the light atoms and their neighbours. The defect's other atoms may have modes of their own, which are given apart, and only where they were calculated and lie over 2% above the bands. The point group is that of the atoms within about 3 Å of the defect, to 0.05 Å. Modes that it makes degenerate are given as one, at their mean, since the cell's shape and its k-points can split them, and can lower the point group too. Wavenumbers are harmonic unless they're called anharmonic, and are for each element's commonest isotope. Whether a mode shows in infrared absorption or Raman scattering isn't calculated. A light atom's force constants and own wavenumbers are with every other atom held, along its three principal axes, and aren't lines of a spectrum. Its quartiles are those of the wavenumbers among which its kinetic energy along that axis is shared once all atoms move. Inside the host's bands these are rough, since they rest mostly on the perfect crystal's force constants, and are no sharp lines. A small v is a vacancy.", "notes": ["In the run with a net spin of 2 μB the energy stopped changing before the density was self-consistent, so that energy is rough.", "HSE06 gave no result. Its relaxation stopped with forces of 0.09 eV/Å."], "structure_in_r²SCAN": {"shape": "One O lies between the sites, with 4 La at 2.32 to 2.59 Å and 3 O at 2.91 to 2.94 Å. One Al lies 0.75 Å from a 7-fold site of La, with 4 O at 1.75 to 1.80 Å. One Ge lies 0.92 Å from a 7-fold site of La, with 2 O at 1.95 to 2.13 Å and 2 La at 3.21 to 3.22 Å. A 4-fold site of O is empty, 1.04 Å from the O, 4.32 Å from the Al and 2.47 Å from the Ge. Of the host's other atoms, these have drawn together: La–O from 3.68 to 2.58 Å and O–La from 3.68 to 2.47 Å. Of the host's other atoms, these have drawn apart: La–O from 2.45 to 3.43 Å and La–O from 2.45 to 4.01 Å.", "point_group": "C1", "atoms_Å": {"Al#1": "0.000 0.000 0.000", "O#2": "0.201 -1.577 0.726", "O#3": "1.527 0.935 0.059", "O#4": "-0.090 -0.245 -1.783", "O#5": "-1.531 0.944 0.143", "O#6": "-2.092 -3.450 -2.739", "La#7": "-0.269 -2.150 3.082"}, "largest_force_left_eV/Å": 0.008}, "electrons_in_r²SCAN": {"net_spin_μB": 0, "least_gap_within_one_spin_at_the_k_point_eV": 1.58, "energies_of_other_net_spins_above_it_unrelaxed_eV": {"2 μB": 1.46}}, "top_of_the_host's_phonon_bands_in_r²SCAN": "552 cm⁻¹, from the force constants of a perfect cell of 120 sites. Those lack the long-range field of the longest longitudinal optical waves, which may lie higher, or in a gap. Without that field a gap among the optical bands can also close, and a mode in it then isn't listed.", "local_modes": [{"r²SCAN_wavenumber_cm⁻¹": 743, "degeneracy": 1, "lies": "35% above the host's phonon bands", "motion": "It mainly stretches O#2–Al#1.", "shares_of_its_kinetic_energy": {"O#2": 0.55, "Al#1": 0.41}, "moves_for_a_longest_of_1": {"Al#1": "-0.11 0.59 -0.29", "O#2": "0.11 -0.88 0.46", "O#5": "0.10 -0.10 0.00"}, "changes_of_bonds_with_those_moves": {"Al#1–O#2": 1.66, "Al#1–O#3": -0.23, "Al#1–O#4": -0.21, "Al#1–O#5": -0.51}, "direction_of_Al#1's_move": "64° from the c axis", "isotopes_in_r²SCAN": [{"change": "¹⁸O in place of ¹⁶O at O#2", "wavenumber_cm⁻¹": 721, "shift_cm⁻¹": -21.7}], "by_method_cm⁻¹": {"r²SCAN": 743, "PBEsol": 701, "RPBE": 712}, "methods'_range_as_%_of_their_mean": 5.9}, {"r²SCAN_wavenumber_cm⁻¹": 681, "degeneracy": 1, "lies": "23% above the host's phonon bands", "motion": "It mainly stretches O#3–Al#1.", "shares_of_its_kinetic_energy": {"O#3": 0.52, "O#4": 0.23, "Al#1": 0.19, "O#2": 0.03}, "moves_for_a_longest_of_1": {"Al#1": "-0.39 -0.17 0.19", "O#2": "0.05 -0.20 0.12", "O#3": "0.80 0.59 0.11", "O#4": "-0.03 -0.18 -0.63", "O#5": "-0.10 0.11 0.03"}, "changes_of_bonds_with_those_moves": {"Al#1–O#3": 1.4, "Al#1–O#4": 0.8, "Al#1–O#5": -0.11}, "isotopes_in_r²SCAN": [{"change": "¹⁸O in place of ¹⁶O at O#3", "wavenumber_cm⁻¹": 657, "shift_cm⁻¹": -23.8}], "by_method_cm⁻¹": {"r²SCAN": 681, "PBEsol": 654, "RPBE": 661}, "methods'_range_as_%_of_their_mean": 4.1}, {"r²SCAN_wavenumber_cm⁻¹": 665, "degeneracy": 1, "lies": "20% above the host's phonon bands", "shares_of_its_kinetic_energy": {"O#5": 0.31, "Al#1": 0.28, "O#4": 0.27, "O#3": 0.05, "O#2": 0.03}, "moves_for_a_longest_of_1": {"Al#1": "0.67 0.08 0.29", "O#2": "0.00 -0.27 0.14", "O#3": "-0.35 -0.22 -0.04", "O#4": "-0.06 -0.29 -0.89", "O#5": "-0.85 0.49 0.17", "O#6": "0.05 0.03 0.00"}, "changes_of_bonds_with_those_moves": {"Al#1–O#2": 0.18, "Al#1–O#3": -1.04, "Al#1–O#4": 1.25, "Al#1–O#5": 1.5}, "direction_of_Al#1's_move": "67° from the c axis", "by_method_cm⁻¹": {"r²SCAN": 665, "PBEsol": 636, "RPBE": 645}, "methods'_range_as_%_of_their_mean": 4.5}, {"r²SCAN_wavenumber_cm⁻¹": 622, "degeneracy": 1, "lies": "13% above the host's phonon bands", "shares_of_its_kinetic_energy": {"Al#1": 0.3, "O#5": 0.28, "O#4": 0.17, "O#3": 0.09, "O#2": 0.03}, "moves_for_a_longest_of_1": {"Al#1": "-0.21 0.39 0.65", "O#2": "0.00 0.21 -0.21", "O#3": "-0.40 -0.39 -0.14", "O#4": "-0.02 -0.24 -0.73", "O#5": "0.82 -0.53 -0.22", "O#6": "0.15 0.10 -0.01"}, "changes_of_bonds_with_those_moves": {"Al#1–O#2": -0.17, "Al#1–O#3": -0.59, "Al#1–O#4": 1.44, "Al#1–O#5": -1.43}, "direction_of_Al#1's_move": "35° from the c axis"}], "light_atoms_in_r²SCAN": [{"atom": "Al#1", "neighbours_Å": {"O#2": 1.748, "O#3": 1.791, "O#4": 1.802, "O#5": 1.804}, "principal_axes": [{"axis": "0.17 -0.85 0.50", "force_constant_eV/Å²": 30.2, "own_wavenumber_cm⁻¹": 552, "quartiles_cm⁻¹": [270, 480, 740]}, {"axis": "-0.99 -0.15 0.08", "force_constant_eV/Å²": 24.3, "own_wavenumber_cm⁻¹": 495, "quartiles_cm⁻¹": [280, 420, 660]}, {"axis": "-0.01 0.51 0.86", "force_constant_eV/Å²": 20.0, "own_wavenumber_cm⁻¹": 449, "quartiles_cm⁻¹": [270, 410, 620]}]}], "bonds_by_method_Å": {"mean from Al#1 to O#2, O#3, O#4 and O#5": {"r²SCAN": 1.787, "PBEsol": 1.801, "RPBE": 1.8}}, "host_crystal": {"primitive_cell_Å": ["3.9352 0.0000 0.0000", "-1.9676 3.4080 0.0000", "0.0000 0.0000 6.1270"], "supercell_matrices": {"70 sites": [[2, -1, 0], [-1, -3, -1], [1, 3, -1]]}}, "run_times": ["r²SCAN relaxation, force constants and local modes, in VASP, in the small cell (70 atoms): 16,437 s on 16 vCPUs (AMD EPYC).", "another method's or cell's relaxation and displacements, in VASP, with no result: 9,282 s on 32 vCPUs (AMD EPYC).", "PBEsol relaxation and displacements, in VASP, in the small cell (70 atoms): 3,866 s on 16 vCPUs (Intel Xeon).", "RPBE relaxation and displacements, in VASP, in the small cell (70 atoms): 3,076 s on 16 vCPUs (Intel Xeon).", "r²SCAN single point at another spin, in VASP, in the small cell (70 atoms): 565 s on 16 vCPUs (AMD EPYC)."]}